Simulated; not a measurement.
{"title": "Ga dissolved in ordered TiAlN₂", "series": ["Ga in conducting nitrides, between the sites", "Ga in conducting nitrides, on a metal's site", "Ga in conducting nitrides, on a non-metal's site", "Guests in ordered TiAlN₂, between the sites", "Guests in ordered TiAlN₂, on the Al site", "Guests in ordered TiAlN₂, on the N site", "Guests in ordered TiAlN₂, on the Ti site"], "method": "Plane-wave PAW DFT in our DFT code, in a neutral periodic cell of the ideal crystal, of fixed size, at 0 K, with no zero-point energy or spin–orbit coupling. The learned potential PET-OMat-S 1.0 proposed starting structures, and gives none of the values. r²SCAN relaxed them with quicker settings: a 2×2×2 k-mesh, a smearing of 0.2 eV, coarser grids, larger cores for a host's late metals, and plane waves that fade out around 390 eV. r²SCAN's energies are single points at those structures, on a 6×6×6 mesh (interpolated from a coarser one) with that cutoff at 510 eV and a search for lower electronic and magnetic states, and are extrapolated from a smearing of 0.1 eV to none. PBEsol, RPBE and optB86b-vdW gave single points on the coarse mesh, with spin only where r²SCAN has moments and with those structures stretched to each one's own lattice, and take r²SCAN's correction for the mesh.", "definitions": "A solution energy is that of putting one guest atom in the crystal, and is positive where that costs energy. The guest comes from orthorhombic (α) Ga. A removed host atom joins its own pure element (hexagonal close-packed Ti; face-centred cubic Al; N₂ gas), so energies for different sites aren't for one equilibrium. A relaxation volume is by how much the defect would swell the crystal at a fixed shape (which the bulk modulus also assumes), from the cell's pressure. The strain energy is roughly what that swelling would take off the solution energy, and hasn't been taken off.", "known_errors": "These solution energies haven't been checked against measurements. In tests, a final mesh 1.6 times as dense moved 9 solution energies by 0.03 eV on average (0.9% of their size, and 0.06 eV at most). Cells of twice the size moved 15 solution energies by 0.05 eV on average (1.4% of their size, and 0.19 eV at most). VASP in our DFT code's place moved 9 solution energies by 0.01 eV on average (0.3% of their size, and 0.03 eV at most).", "doubts": ["Some of these results are doubtful; see the notes after them."], "host": {"name": "ordered TiAlN₂", "structure": "rock salt with its two metals in the γ-LiFeO₂ order, as a model of the random alloy", "space_group": "I4_1/amd (141)", "r²SCAN lattice constants, Å": [4.155, 4.155, 8.316], "r²SCAN bulk modulus, GPa": 278, "supercell": "128 sites, at least 11.75 Å from their images", "formation energy, eV per atom": {"r²SCAN": -1.56, "PBEsol": -1.51, "RPBE": -1.14, "optB86b-vdW": -1.54}, "r²SCAN mean Bader charges, e": {"Ti": 1.85, "Al": 2.54, "N": -2.19}}, "sites": {"on the Ti site": {"solution energy, eV": {"against pure Ti": {"r²SCAN": 3.65, "PBEsol": 3.67, "RPBE": 3.54, "optB86b-vdW": 3.72}}, "agreement": "r²SCAN, PBEsol, RPBE and optB86b-vdW put it from 3.54 to 3.72 eV, a spread of 5% of r²SCAN's value.", "in r²SCAN": {"guest's nearest atoms' distances, Å": {"N": [2.05, 2.05, 2.05, 2.05, 2.17, 2.17]}, "guest's Bader charge, e": 1.77, "guest's Bader volume, Å³": 7.2, "guest's moment, μB": 0.0, "relaxation volume, Å³": 0.2, "those distances in the perfect crystal, Å": {"N": [2.08, 2.08, 2.08, 2.08, 2.18, 2.18]}, "guest's distance from the site, Å": 0.0, "largest move of a host atom, Å": 0.07, "strain energy of the fixed cell, eV": 0.0, "atoms around the guest (x y z from it, Å)": "N 0.00 -2.05 -0.08; N 0.00 2.05 -0.08; N 2.05 0.00 0.08; N -2.05 0.00 0.08; N 0.00 0.00 2.17; N 0.00 0.00 -2.17; Al 2.06 -2.06 0.00; Al -2.06 2.06 0.00; Al -2.06 -2.06 0.00; Al 2.06 2.06 0.00; Al 2.05 0.00 2.07; Al -2.05 0.00 2.07; Al 0.00 2.06 -2.07; Al 0.00 -2.06 -2.07; Ti 0.00 2.12 2.13; Ti 0.00 -2.12 2.13; Ti -2.12 0.00 -2.14; Ti 2.12 0.00 -2.14"}}, "on the Al site": {"solution energy, eV": {"against pure Al": {"r²SCAN": 2.75, "PBEsol": 2.68, "RPBE": 2.66, "optB86b-vdW": 2.8}}, "agreement": "r²SCAN, PBEsol, RPBE and optB86b-vdW put it from 2.66 to 2.80 eV, a spread of 5% of r²SCAN's value.", "in r²SCAN": {"guest's nearest atoms' distances, Å": {"N": [2.01, 2.01, 2.13, 2.13, 2.13, 2.13]}, "guest's Bader charge, e": 1.77, "guest's Bader volume, Å³": 7.1, "guest's moment, μB": 0.0, "relaxation volume, Å³": 2.4, "those distances in the perfect crystal, Å": {"N": [1.98, 1.98, 2.08, 2.08, 2.08, 2.08]}, "guest's distance from the site, Å": 0.0, "largest move of a host atom, Å": 0.05, "strain energy of the fixed cell, eV": 0.0, "atoms around the guest (x y z from it, Å)": "N 0.00 0.00 -2.01; N 0.00 0.00 2.01; N 0.00 2.12 0.11; N -2.12 0.00 -0.11; N 0.00 -2.13 0.11; N 2.13 0.00 -0.11; Ti -2.08 2.08 0.00; Ti -2.08 -2.09 0.00; Al -2.09 0.00 -2.08; Ti 2.09 2.08 0.00; Ti 2.08 -2.08 0.00; Al 0.00 2.08 2.08; Al 2.09 0.00 -2.08; Ti -2.09 0.00 2.08; Al 0.00 -2.09 2.08; Ti 2.09 0.00 2.08; Ti 0.00 2.09 -2.09; Ti 0.00 -2.09 -2.08"}}, "on the N site": {"solution energy, eV": {"against pure N": {"r²SCAN": 9.81, "PBEsol": 9.31, "RPBE": 8.59, "optB86b-vdW": 9.38}}, "agreement": "r²SCAN, PBEsol, RPBE and optB86b-vdW put it from 8.59 to 9.81 eV, a spread of 12% of r²SCAN's value.", "in r²SCAN": {"guest's nearest atoms' distances, Å": {"Al": [2.23, 2.27, 2.27], "Ti": [2.23, 2.23, 2.25]}, "guest's Bader charge, e": -1.88, "guest's Bader volume, Å³": 17.8, "guest's moment, μB": 0.0, "relaxation volume, Å³": 15.8, "those distances in the perfect crystal, Å": {"Al": [1.98, 2.08, 2.08], "Ti": [2.08, 2.08, 2.18]}, "guest's distance from the site, Å": 0.06, "largest move of a host atom, Å": 0.19, "strain energy of the fixed cell, eV": 0.19, "atoms around the guest (x y z from it, Å)": "Al 0.00 0.00 2.23; Ti 2.23 0.00 0.00; Ti -2.23 0.00 0.00; Ti 0.00 0.00 -2.25; Al 0.00 -2.27 -0.06; Al 0.00 2.27 -0.06; N 0.00 -2.14 1.98; N 0.00 2.14 1.98; N 0.00 2.12 -2.08; N 0.00 -2.12 -2.08; N -2.14 2.12 -0.14; N -2.14 -2.12 -0.14; N 2.14 2.12 -0.14; N 2.14 -2.12 -0.14; N -2.13 0.00 2.18; N 2.14 0.00 2.18; N -2.10 0.00 -2.23; N 2.10 0.00 -2.23"}}, "added, as an interstitial": {"solution energy, eV": {"r²SCAN": 11.2, "PBEsol": 10.68, "RPBE": 10.37, "optB86b-vdW": 10.67}, "agreement": "r²SCAN, PBEsol, RPBE and optB86b-vdW put it from 10.37 to 11.20 eV, a spread of 7% of r²SCAN's value.", "in r²SCAN": {"form": "The guest lies off the sites, 0.91 Å from the nearest. Empty or shared site: Al (0.9 Å from the guest). An atom of Al (2.1 Å from the guest) lies off the sites, 1.8 Å from an atom of N.", "guest's nearest atoms' distances, Å": {"N": [1.87, 1.87, 1.91], "Al": [2.09], "Ti": [2.42]}, "guest's Bader charge, e": 0.55, "guest's Bader volume, Å³": 10.3, "guest's moment, μB": 0.0, "relaxation volume, Å³": 23.6, "atoms around the guest (x y z from it, Å)": "N 0.50 0.62 1.69; N 0.46 -1.78 -0.33; N -1.72 0.55 -0.62; Al 1.20 1.24 -1.18; Ti -1.68 -1.66 -0.53; Ti -1.66 0.57 1.72; Al 0.54 -1.72 1.70; N -1.57 -1.54 1.70; N 0.49 0.63 -2.71; N 0.57 2.79 -0.42; N 2.82 0.65 -0.66; Ti 0.52 -1.51 -2.54; Ti 2.56 -1.49 -0.51; Al -1.57 0.56 -2.59; Ti 2.61 0.57 1.58; Al 0.52 2.65 1.58; Ti -1.60 2.67 -0.51; N 2.57 -1.52 1.69; N -1.56 -1.52 -2.68; N -1.56 2.64 1.68", "strain energy of the fixed cell, eV": 0.42}}}, "notes_on_the_results": {"doubts": ["With the quicker settings r²SCAN also found a structure 0.92 eV under the lowest interstitial, in which two or more host atoms are on wrong sites. It isn't counted."]}, "run_times": ["r²SCAN relaxation of the perfect supercell, in our DFT code (128 atoms): 61 s on 16 vCPUs (AMD EPYC).", "r²SCAN single points at the full cutoff, on the fine mesh with a search for lower electronic states, and on the coarse mesh, in our DFT code (128 atoms): 960 s on 16 vCPUs (AMD EPYC).", "single points in PBEsol, RPBE, optB86b-vdW, in our DFT code (128 atoms): 77 s on 8 vCPUs (AMD EPYC).", "relaxations of a reference crystal or molecule in each functional, in our DFT code, 10 runs (1 to 8 atoms): 6 to 107 s each on 8 vCPUs (AMD EPYC, Intel Xeon).", "a search for single sites' forms with the learned potential PET-OMat-S 1.0, which only proposes structures, 3 runs (128 atoms): 72 to 82 s each on 4 vCPUs (AMD EPYC).", "r²SCAN relaxations of one site, in our DFT code, 3 runs (128 atoms): 56 to 83 s each on 8 vCPUs (Intel Xeon 6975P-C).", "r²SCAN single points at the full cutoff, on the fine mesh with a search for lower electronic states, and on the coarse mesh, in our DFT code, 6 runs (128 to 129 atoms): 35 to 84 s each on one H100.", "single points in PBEsol, RPBE, optB86b-vdW, in our DFT code, 4 runs (128 to 129 atoms): 10 to 20 s each on one H100.", "a search for forms and paths with the learned potential PET-OMat-S 1.0, which only proposes structures, 2 runs (129 atoms): 848 to 1,122 s each on 8 vCPUs (AMD EPYC).", "a stretch of the search for the lowest path, which is many r²SCAN relaxations and elastic bands, in our DFT code (129 atoms): 294 s on one H100."]}